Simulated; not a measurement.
{"series": "Single impacts of H at 5 eV on Si(100)-(2×1), with one F on each dimer atom, along the normal", "what_changes": "the aim", "about": "These values are gathered from the members' own records, and the series may have further members that aren't given here. A pair of members is compared in the methods that have both. The methods disagree on it if two put it in opposite orders, each by more than any stated margin, and it's otherwise too close to tell if one is within that margin. Signs are counted likewise. A percentage is null where the mean size is within the margin. Agreement between methods doesn't show that they're right.", "quantities": [{"quantity": "the share of its energy that the projectile takes away, in %", "methods_and_checks": ["Each value is from one trajectory of a neutral atom into a slab at rest, by Born–Oppenheimer dynamics in VASP in the functional that is named. It hasn't been checked against measurements. The periodic cells are small, which can change what leaves and the damage. Such cells were tested against much larger ones with Ar, on a learned potential. Where either cell lost an atom off its top, both lost as many in about 70%. The counts of broken bonds differed by 28% of their mean. Bonds are judged by distance."], "members": [{"member": "a point 0.1 Å from the highest Si atom", "note": "In r²SCAN: The H is reflected, and keeps 2.95 eV (58.9% of its energy). Nothing else leaves within 148 fs. No bond is left broken or new. Its own record lists a doubt.", "r²SCAN": 58.9}, {"member": "point 1 of an evenly scattered sequence", "note": "In r²SCAN: The H is reflected, and keeps 4.03 eV (80.6% of its energy). Nothing else leaves within 108 fs. No bond is left broken or new.", "r²SCAN": 80.6}]}, {"quantity": "the projectile's greatest depth beneath the host's highest atom, in Å", "methods_and_checks": ["Each value is from one trajectory of a neutral atom into a slab at rest, by Born–Oppenheimer dynamics in VASP in the functional that is named. It hasn't been checked against measurements."], "members": [{"member": "a point 0.1 Å from the highest Si atom", "note": "Its own record lists a doubt.", "r²SCAN": -0.67}, {"member": "point 1 of an evenly scattered sequence", "r²SCAN": 2.87}]}, {"quantity": "the greatest kinetic energy of any of the slab's atoms, in eV", "methods_and_checks": ["Each value is from one trajectory of a neutral atom into a slab at rest, by Born–Oppenheimer dynamics in VASP in the functional that is named. It hasn't been checked against measurements."], "members": [{"member": "a point 0.1 Å from the highest Si atom", "note": "Its own record lists a doubt.", "r²SCAN": 0.45}, {"member": "point 1 of an evenly scattered sequence", "r²SCAN": 0.73}]}, {"quantity": "the potential energy at the step with the greatest force on the projectile, in eV", "methods_and_checks": ["Single points in VASP on structures from one r²SCAN trajectory for each member, counted from the slab at rest and the projectile far away. All the methods share those structures, and what an impact leaves is partly chance, so their agreement doesn't make a jump between members a trend. No such energy has been checked against a measurement."], "members": [{"member": "a point 0.1 Å from the highest Si atom", "note": "Its own record lists a doubt.", "r²SCAN": 3.27, "r²SCAN+rVV10": 3.24, "PBEsol": 2.98, "RPBE": 3.26}, {"member": "point 1 of an evenly scattered sequence", "r²SCAN": 4.34, "r²SCAN+rVV10": 4.31, "PBEsol": 4.11, "RPBE": 4.52}], "agreement": {"margin": 0.2, "all methods": {"on_each_member's_sign": {"agree": 2, "disagree": 0}, "on_each_pair's_order": {"agree": 1, "disagree": 0}}, "r²SCAN+rVV10 against r²SCAN": {"on_each_member's_sign": {"agree": 2, "disagree": 0}, "on_each_pair's_order": {"agree": 1, "disagree": 0}, "mean_difference": -0.03, "mean_absolute_difference_as_percent_of_the_mean_size": 0.8, "mean_absolute_difference_in_changes_between_members_as_percent_of_their_mean_size": 0.0}, "PBEsol against r²SCAN": {"on_each_member's_sign": {"agree": 2, "disagree": 0}, "on_each_pair's_order": {"agree": 1, "disagree": 0}, "mean_difference": -0.26, "mean_absolute_difference_as_percent_of_the_mean_size": 6.8, "mean_absolute_difference_in_changes_between_members_as_percent_of_their_mean_size": 5.6}, "RPBE against r²SCAN": {"on_each_member's_sign": {"agree": 2, "disagree": 0}, "on_each_pair's_order": {"agree": 1, "disagree": 0}, "mean_difference": 0.085, "mean_absolute_difference_as_percent_of_the_mean_size": 2.5, "mean_absolute_difference_in_changes_between_members_as_percent_of_their_mean_size": 17.8}}}]}